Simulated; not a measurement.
{"formula": "Y3Ga5SnO14", "space_group": "P321", "property": "infrared spectrum", "method": {"name": "r²SCAN, from the harmonic vibrations at Γ and the Born charges", "program": "dft", "known_error": "In our tests of r²SCAN on 200 measured infrared and Raman lines of 41 crystals, half of the frequencies were within 1.6% and nine in ten within 7%, soft ones worst, but no intensity was compared with a measurement."}, "notes": ["By symmetry, the optical modes are 10A1, seen in Raman spectra alone; 12A2, seen in infrared spectra alone; and 22E, seen in both Raman and infrared spectra.", "Only a few kinds of bond are examined in naming a mode's motion, so it may also stretch others.", "The lines are at their harmonic, transverse frequencies, and a negative one is imaginary. Stability away from Γ wasn't calculated. Intensities are areas, averaged over directions and for a mole of the formula as it's written. A relative one has the largest as 100, and is null where symmetry forbids the line. Brackets give the direction of the field that is absorbed. Only the main shares of the kinetic energy are given.", "The values leave out spin–orbit coupling.", "The remaining notes are on the crystal's structure and ground state.", "The gap in r²SCAN is typically 20 to 30% too narrow, by our tests."], "caution": "Some of these results are doubtful; see the notes after them.", "values": {"infrared_active_lines": 34, "strongest_line_cm-1": null, "as_calculated_for_the_unstable_structure": {"strongest_line_cm-1": 542, "its_intensity_km_per_mol": 2179, "total_intensity_km_per_mol": 15546, "highest_polar_longitudinal_frequency_cm-1": 751, "lines": [{"frequency_cm-1": -60, "symmetry": "A2 (∥ c)", "relative_intensity": 11, "raman_active": false, "kinetic_energy": "O 66%, Y 32%"}, {"frequency_cm-1": 67, "symmetry": "E (⊥ c)", "relative_intensity": 37, "raman_active": true, "kinetic_energy": "Y 76%, O 16%"}, {"frequency_cm-1": 85, "symmetry": "E (⊥ c)", "relative_intensity": 5, "raman_active": true, "kinetic_energy": "Ga 62%, O 20%"}, {"frequency_cm-1": 106, "symmetry": "A2 (∥ c)", "relative_intensity": 4, "raman_active": false, "kinetic_energy": "O 35%, Ga 34%, Sn 23%"}, {"frequency_cm-1": 116, "symmetry": "E (⊥ c)", "relative_intensity": 18, "raman_active": true, "kinetic_energy": "O 39%, Ga 31%, Y 22%"}, {"frequency_cm-1": 128, "symmetry": "E (⊥ c)", "relative_intensity": 1, "raman_active": true, "kinetic_energy": "Ga 37%, Y 35%, O 27%"}, {"frequency_cm-1": 152, "symmetry": "A1", "relative_intensity": null, "raman_active": true, "kinetic_energy": "Y 64%, Ga 26%"}, {"frequency_cm-1": 154, "symmetry": "A2 (∥ c)", "relative_intensity": 3, "raman_active": false, "kinetic_energy": "Y 50%, Ga 34%"}, {"frequency_cm-1": 165, "symmetry": "E (⊥ c)", "relative_intensity": 13, "raman_active": true, "kinetic_energy": "O 41%, Ga 27%, Y 18%"}, {"frequency_cm-1": 174, "symmetry": "A2 (∥ c)", "relative_intensity": 18, "raman_active": false, "kinetic_energy": "Ga 48%, O 38%"}, {"frequency_cm-1": 178, "symmetry": "A1", "relative_intensity": null, "raman_active": true, "kinetic_energy": "Ga 68%, O 30%"}, {"frequency_cm-1": 197, "symmetry": "E (⊥ c)", "relative_intensity": 5, "raman_active": true, "kinetic_energy": "O 50%, Y 23%, Ga 21%"}, {"frequency_cm-1": 215, "symmetry": "E (⊥ c)", "relative_intensity": 4, "raman_active": true, "kinetic_energy": "Y 38%, Ga 26%, O 24%"}, {"frequency_cm-1": 227, "symmetry": "A1", "relative_intensity": null, "raman_active": true, "kinetic_energy": "Ga 39%, O 37%, Y 24%"}, {"frequency_cm-1": 230, "symmetry": "A2 (∥ c)", "relative_intensity": 0, "raman_active": false, "kinetic_energy": "O 37%, Y 29%, Ga 28%"}, {"frequency_cm-1": 236, "symmetry": "E (⊥ c)", "relative_intensity": 28, "raman_active": true, "kinetic_energy": "O 58%, Ga 22%, Y 17%"}, {"frequency_cm-1": 244, "symmetry": "E (⊥ c)", "relative_intensity": 65, "raman_active": true, "kinetic_energy": "Ga 53%, O 40%"}, {"frequency_cm-1": 271, "symmetry": "E (⊥ c)", "relative_intensity": 0, "raman_active": true, "kinetic_energy": "Ga 57%, O 28%"}, {"frequency_cm-1": 277, "symmetry": "A1", "relative_intensity": null, "raman_active": true, "kinetic_energy": "O 81%"}, {"frequency_cm-1": 287, "symmetry": "A2 (∥ c)", "relative_intensity": 3, "raman_active": false, "kinetic_energy": "Ga 40%, Sn 23%, O 20%"}, {"frequency_cm-1": 296, "symmetry": "E (⊥ c)", "relative_intensity": 2, "raman_active": true, "kinetic_energy": "O 66%, Ga 27%"}, {"frequency_cm-1": 322, "symmetry": "E (⊥ c)", "relative_intensity": 5, "raman_active": true, "kinetic_energy": "O 72%, Ga 18%"}, {"frequency_cm-1": 336, "symmetry": "E (⊥ c)", "relative_intensity": 0, "raman_active": true, "kinetic_energy": "O 87%"}, {"frequency_cm-1": 351, "symmetry": "A2 (∥ c)", "relative_intensity": 18, "raman_active": false, "kinetic_energy": "O 34%, Y 26%, Ga 23%"}, {"frequency_cm-1": 356, "symmetry": "E (⊥ c)", "relative_intensity": 54, "raman_active": true, "kinetic_energy": "O 83%"}, {"frequency_cm-1": 363, "symmetry": "A1", "relative_intensity": null, "raman_active": true, "kinetic_energy": "O 76%, Ga 21%"}, {"frequency_cm-1": 445, "symmetry": "E (⊥ c)", "relative_intensity": 8, "raman_active": true, "kinetic_energy": "O 97%"}, {"frequency_cm-1": 502, "symmetry": "E (⊥ c)", "relative_intensity": 51, "raman_active": true, "kinetic_energy": "O 83%"}, {"frequency_cm-1": 524, "symmetry": "A2 (∥ c)", "relative_intensity": 39, "raman_active": false, "kinetic_energy": "O 90%"}, {"frequency_cm-1": 540, "symmetry": "E (⊥ c)", "relative_intensity": 62, "raman_active": true, "kinetic_energy": "O 88%", "motion": "stretches Ga–O"}, {"frequency_cm-1": 542, "symmetry": "A2 (∥ c)", "relative_intensity": 100, "raman_active": false, "kinetic_energy": "O 78%, Ga 20%", "motion": "stretches Ga–O"}, {"frequency_cm-1": 555, "symmetry": "A1", "relative_intensity": null, "raman_active": true, "kinetic_energy": "O 84%, Ga 16%", "motion": "stretches Ga–O"}, {"frequency_cm-1": 580, "symmetry": "E (⊥ c)", "relative_intensity": 20, "raman_active": true, "kinetic_energy": "O 89%", "motion": "stretches Ga–O"}, {"frequency_cm-1": 592, "symmetry": "A1", "relative_intensity": null, "raman_active": true, "kinetic_energy": "O 97%"}, {"frequency_cm-1": 597, "symmetry": "E (⊥ c)", "relative_intensity": 45, "raman_active": true, "kinetic_energy": "O 92%", "motion": "stretches Ga–O"}, {"frequency_cm-1": 607, "symmetry": "A2 (∥ c)", "relative_intensity": 36, "raman_active": false, "kinetic_energy": "O 86%", "motion": "stretches Ga–O"}, {"frequency_cm-1": 639, "symmetry": "E (⊥ c)", "relative_intensity": 30, "raman_active": true, "kinetic_energy": "O 92%", "motion": "stretches Ga–O"}, {"frequency_cm-1": 662, "symmetry": "A2 (∥ c)", "relative_intensity": 20, "raman_active": false, "kinetic_energy": "O 92%", "motion": "stretches Ga–O"}, {"frequency_cm-1": 664, "symmetry": "A1", "relative_intensity": null, "raman_active": true, "kinetic_energy": "O 93%", "motion": "stretches Ga–O"}, {"frequency_cm-1": 691, "symmetry": "A1", "relative_intensity": null, "raman_active": true, "kinetic_energy": "O 98%", "motion": "stretches Ga–O"}, {"frequency_cm-1": 700, "symmetry": "E (⊥ c)", "relative_intensity": 0, "raman_active": true, "kinetic_energy": "O 90%", "motion": "stretches Ga–O"}, {"frequency_cm-1": 716, "symmetry": "E (⊥ c)", "relative_intensity": 8, "raman_active": true, "kinetic_energy": "O 95%", "motion": "stretches Ga–O"}, {"frequency_cm-1": 738, "symmetry": "A2 (∥ c)", "relative_intensity": 0, "raman_active": false, "kinetic_energy": "O 92%", "motion": "stretches Ga–O"}, {"frequency_cm-1": 755, "symmetry": "A1", "relative_intensity": null, "raman_active": true, "kinetic_energy": "O 94%", "motion": "stretches Ga–O"}]}}, "structure": {"cell": {"a": 7.997, "c": 5.099}, "sites": [["Y", "3e", 0.4266, 0, 0], ["Ga", "2d", "1/3", "2/3", 0.4647], ["Ga", "3f", 0.7554, 0, 0.5], ["Sn", "1a", 0, 0, 0], ["O", "2d", "1/3", "2/3", 0.8188], ["O", "6g", 0.0721, 0.2303, 0.7535], ["O", "6g", 0.1334, 0.6714, 0.2889]], "relaxed_in": "r²SCAN", "starting_structure": "a guess, made by putting other elements into another crystal's structure, and relaxing or resizing it with learned potentials"}, "ground_state": {"method": "r²SCAN", "program": "dft", "energy_above_hull_meV_per_atom": 64, "magnetic_order": "none"}, "notes_on_the_results": {"notes": ["No line or strength counts as a value, since the structure is unstable.", "The Born charges, as means over directions and each element's atoms, are 3.84 for Y, 2.89 for Ga, 3.87 for Sn and −2.13 for O. A line's dipole needn't follow from the mean Born charges, since their principal values run from −2.59 to −1.62 for O.", "An imaginary frequency means that in r²SCAN the crystal would distort along that vibration. Moving the atoms along the vibration at 60i cm⁻¹ would lower the space group to P3."]}, "run_times": {"this_property": ["r²SCAN DFPT Γ-point phonons, permittivity and Born charges with their ground state (23 atoms, 36 k-points, further k-points of its own for the field's response): 65 s on 16 vCPUs (Intel Xeon)."]}}